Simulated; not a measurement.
{"formula": "Pt5AlSn", "space_group": "P4/mmm", "property": "orbital make-up of the electronic states", "method": {"name": "r²SCAN, with Löwdin's projections of the states", "program": "our DFT code", "known_error": "In our tests on 61 crystals, our DFT code and VASP agreed within 0.05 eV on a centre and 1 point on a share nine times in ten, but another choice of orbitals often changes a share by 10 to 60% of itself, and typically moves a centre by 0.1 eV, or by 0.3 for an early metal's d and 0.7 for a metal's p."}, "notes": ["Our DFT code projects the states on free atoms' orbitals, made orthogonal by Löwdin's method, and our own script averages over energy, so counts and shares are approximate.", "A shell's centre is the mean energy of the middle 80% of its filled states, over all its element's atoms, and its marks are the means around their 10% and 90% points. Its count includes its share of the bonds, so a formally empty shell has one too.", "Energies are from the Fermi level, and states are counted down to −12 eV, or −17 for Al 3p, Sn 5s and Sn 5p. A shell may have gaps between its marks, so its centre is a mean and needn't be a level. Weight in a distant band can pull a mark far out, and the centre too.", "Densities of states are of both spins, and are converged to about 5%, except beside narrow peaks and in dips. Those at the Fermi level are averaged over about 0.1 eV, so beside a steep edge they take in its tail.", "The rest of the states lies in shells that aren't named, such as most elements' outer s, or in no orbital, as between the atoms. Most metals' empty p shells aren't projected on, so their neighbours' counts and shares take in part of that weight.", "These states are calculated without spin–orbit coupling, which would split Pt 5d and Sn 5p."], "structure": {"cell": {"a": 3.93, "c": 7.573}, "sites": [["Pt", "1a", 0, 0, 0], ["Pt", "4i", 0, 0.5, 0.2506], ["Al", "1c", 0.5, 0.5, 0], ["Sn", "1b", 0, 0, 0.5]], "relaxed_in": "r²SCAN", "starting_structure": "a guess, made by putting other elements into a known structure and scaling its cell"}, "values": {"filled_shells": {"Pt 5d": {"electrons_per_atom": 9.0, "centre_eV": -3.3, "lower_mark_eV": -5.8, "upper_mark_eV": -1.1}, "Al 3p": {"electrons_per_atom": 2.1, "centre_eV": -4.99, "lower_mark_eV": -7.7, "upper_mark_eV": -1.5}, "Sn 5s": {"electrons_per_atom": 1.4, "centre_eV": -8.05, "lower_mark_eV": -9.9, "upper_mark_eV": -2.8}, "Sn 5p": {"electrons_per_atom": 2.7, "centre_eV": -3.69, "lower_mark_eV": -6.8, "upper_mark_eV": -0.7}}, "states_at_the_fermi_level_per_eV_per_atom": 0.43, "mean_states_per_eV_per_atom_in_ranges_from_the_fermi_level": {"−1.5 to 0 eV": 0.83, "−0.3 to 0 eV": 0.54, "0 to 0.3 eV": 0.32, "0 to 1.5 eV": 0.26}, "shares_at_the_fermi_level_percent": {"Pt 5d": 77, "Sn 5p": 8, "Al 3p": 4, "Sn 5s": 1, "the rest": 10}, "states_at_the_fermi_level_per_eV_per_atom_of_its_element": {"Pt 5d": 0.47, "Al 3p": 0.11, "Sn 5s": 0.024, "Sn 5p": 0.25}}, "ground_state": {"method": "r²SCAN", "program": "our DFT code", "energy_above_hull_meV_per_atom": 44, "magnetic_order": "none"}, "notes_on_the_results": {"notes": ["Within 1.5 eV of the Fermi level the density of states, per eV and atom and averaged over about 0.1 eV, is highest (1.27) at the lower end of that range. Within 1.5 eV of the Fermi level it is lowest (0.17) at +0.70 eV."]}, "run_times": {"this_property": ["Our DFT code, r²SCAN single point with density of states (7 atoms, 405 k-points, 2,601-point k-mesh for the density of states): 38 s on 4 vCPUs (AMD EPYC)."]}}